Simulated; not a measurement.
{"formula": "RaIn2I8", "space_group": "C2/m", "property": "orbital make-up of the electronic states", "method": {"name": "r²SCAN+rVV10, with Löwdin's projections of the states", "program": "our DFT code", "known_error": "In our tests on 61 crystals, our DFT code and VASP agreed within 0.05 eV on a centre and 1 point on a share nine times in ten, but another choice of orbitals often changes a share by 10 to 60% of itself, and typically moves a centre by 0.1 eV, or by 0.3 for an early metal's d and 0.7 for a metal's p."}, "notes": ["Our DFT code projects the states on free atoms' orbitals, made orthogonal by Löwdin's method, and our own script averages over energy, so counts and shares are approximate.", "A shell's centre is the mean energy of the middle 80% of its filled states, over all its element's atoms, and its marks are the means around their 10% and 90% points. Its count includes its share of the bonds, so a formally empty shell has one too.", "Energies are from the valence-band top, and states are counted down to −17 eV. A shell may have gaps between its marks, so its centre is a mean and needn't be a level. Weight in a distant band can pull a mark far out, and the centre too.", "The shares of the highest filled and the lowest empty state are means over any states that are degenerate with them. Those within 0.3 eV can differ, since a flatter band nearby can outweigh that state.", "The rest of the states lies in shells that aren't named, such as most elements' outer s, or in no orbital, as between the atoms. Most metals' empty p shells aren't projected on, so their neighbours' counts and shares take in part of that weight.", "The empty d shell of Ra is projected on for the shares, and not for the counts.", "The d shell of Ra is wide enough to take in part of the neighbours' states, so its weight in the filled states can be too high.", "These states are calculated without spin–orbit coupling, which would split I 5p and In 5p.", "The remaining notes are on the crystal's structure and ground state.", "Nearly all the compounds of Ra from which the hull is built are copies of like elements' compounds, so a missing competing phase is likelier than usual.", "The gap of a halide in r²SCAN+rVV10 is typically 25 to 35% too narrow, by our tests.", "With spin–orbit coupling a gap in r²SCAN+rVV10 is usually too narrow, so it needn't be nearer the real one than the gap without."], "caution": "The crystal's structure or ground state is in some doubt; see the notes after the results.", "structure": {"cell": {"a": 15.244, "b": 8.268, "c": 8.663, "beta": 107.96}, "sites": [["Ra", "2a", 0, 0, 0], ["In", "4i", 0.2034, 0, 0.6884], ["I", "4i", 0.1862, 0, 0.3623], ["I", "4i", 0.3905, 0, 0.8152], ["I", "8j", 0.1145, 0.2547, 0.7756]], "relaxed_in": "r²SCAN+rVV10", "starting_structure": "a guess, made by putting other elements into another crystal's structure, with its cell estimated from like compounds, by learned potentials and a fit to DFT's volumes"}, "values": {"filled_shells": {"In 5s": {"electrons_per_atom": 1.0, "centre_eV": -5.68, "lower_mark_eV": -12.0, "upper_mark_eV": -4.4}, "In 5p": {"electrons_per_atom": 1.6, "centre_eV": null, "lower_mark_eV": null, "upper_mark_eV": -1.5}, "I 5p": {"electrons_per_atom": 5.3, "centre_eV": -1.22, "lower_mark_eV": -3.0, "upper_mark_eV": -0.3}}, "shares_within_0.3_eV_of_the_valence_band_top_percent": {"I 5p": 97, "In 5p": 1, "Ra 6d": 1, "the rest": 1}, "shares_within_0.3_eV_of_the_conduction_band_bottom_percent": {"In 5s": 43, "I 5p": 39, "Ra 6d": 7, "In 5p": 1, "the rest": 10}, "shares_of_the_highest_filled_state_percent": {"I 5p": 99, "the rest": 1}, "shares_of_the_lowest_empty_state_percent": {"In 5s": 44, "I 5p": 36, "Ra 6d": 11, "In 5p": 1, "the rest": 9}}, "ground_state": {"method": "r²SCAN+rVV10", "program": "our DFT code", "energy_above_hull_meV_per_atom": 51, "magnetic_order": "none"}, "notes_on_the_results": {"notes": ["Part of In 5p lies far down, among the s bands, which pull its lower mark down to −11.6 eV, and can pull its centre too, which comes out at −4.69 eV, so neither is given as a value.", "The remaining notes are on the crystal's structure and ground state.", "The crystal's relaxation moved far from the starting structure."]}, "run_times": {"this_property": ["Our DFT code, r²SCAN+rVV10 single point with density of states, 2 runs (11 atoms, 48 k-points, 448-point k-mesh for the density of states): 1.8 to 1.9 min each on 16 vCPUs (Intel Xeon).", "Of these, the runs added for the analysis of the shells (methods run: r²SCAN+rVV10) used 28 vCPU-minutes.", "Of these, the runs added for the analysis of the band edges (methods run: r²SCAN+rVV10) used 31 vCPU-minutes.", "A calculation may also rest on runs that weren't added for it."]}}